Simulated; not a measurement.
{"series": "Adsorption of the compounds SiX4 on 4H-SiC(0001), with one H on each top Si atom", "what_changes": "the ligands", "about": "These values are gathered from the members' own records, and the series may have further members that aren't given here. A pair of members is compared in the methods that have both. The methods disagree on it if two put it in opposite orders, each by more than any stated margin, and it's otherwise too close to tell if one is within that margin. Signs are counted likewise. A percentage is null where the mean size is within the margin. Agreement between methods doesn't show that they're right.", "quantities": [{"quantity": "adsorption energy, in eV", "methods_and_checks": ["Plane-wave PAW DFT, with one adsorbate in a periodic slab's cell. A learned potential proposed the poses, r²SCAN+rVV10 relaxed the best, and the other functionals took its lowest structure, which they relaxed again on metals and left as it was elsewhere, so another form may be lower in them. Each value is for the lowest structure found in which the adsorbate stays whole, counted from the clean slab and the free adsorbate, and is negative for binding. A member that reacted in every start, or in effect in its lowest structure, is missing. Reactions weren't searched for and no barrier was calculated, so a member with no remark on a lower product may be only metastable too. Members can also differ in their cell, as each one's coverage shows, and unlike surfaces in their slab's thickness and in how fully they're ended."], "members": [{"member": "SiH4", "note": "1.0 per nm²; no bond to the surface; its class is unchecked against measurements", "r²SCAN+rVV10": -0.13, "rev-vdW-DF2": -0.14, "RPBE-D3": -0.15, "HSE06-D3": -0.21, "ωB97M-V": -0.17}, {"member": "SiF4", "note": "1.0 per nm²; no bond to the surface; its class is unchecked against measurements", "r²SCAN+rVV10": -0.18, "rev-vdW-DF2": -0.15, "RPBE-D3": -0.17, "HSE06-D3": -0.23, "ωB97M-V": -0.2}, {"member": "SiCl4", "note": "1.0 per nm²; no bond to the surface; its class is unchecked against measurements", "r²SCAN+rVV10": -0.28, "rev-vdW-DF2": -0.28, "RPBE-D3": -0.31, "HSE06-D3": -0.44, "ωB97M-V": -0.36}, {"member": "SiMe4", "note": "1.0 per nm²; no bond to the surface; its class is unchecked against measurements", "r²SCAN+rVV10": -0.26, "rev-vdW-DF2": -0.27, "RPBE-D3": -0.31, "HSE06-D3": -0.39, "ωB97M-V": -0.34}, {"member": "Si(OEt)4", "note": "0.6 per nm²; no bond to the surface; its class is unchecked against measurements", "r²SCAN+rVV10": -0.55, "rev-vdW-DF2": -0.54, "RPBE-D3": -0.6, "HSE06-D3": -0.73, "ωB97M-V": -0.69}], "agreement": {"margin": 0.05, "all methods": {"on_each_member's_sign": {"agree": 5, "disagree": 0}, "on_each_pair's_order": {"agree": 8, "disagree": 0, "too_close_to_tell": 2}}, "rev-vdW-DF2 against r²SCAN+rVV10": {"on_each_member's_sign": {"agree": 5, "disagree": 0}, "on_each_pair's_order": {"agree": 8, "disagree": 0, "too_close_to_tell": 2}, "mean_difference": 0.004, "mean_absolute_difference_as_percent_of_the_mean_size": 4.3, "mean_absolute_difference_in_changes_between_members_as_percent_of_their_mean_size": 10.6}, "RPBE-D3 against r²SCAN+rVV10": {"on_each_member's_sign": {"agree": 5, "disagree": 0}, "on_each_pair's_order": {"agree": 8, "disagree": 0, "too_close_to_tell": 2}, "mean_difference": -0.028, "mean_absolute_difference_as_percent_of_the_mean_size": 11.4, "mean_absolute_difference_in_changes_between_members_as_percent_of_their_mean_size": 16.0}, "HSE06-D3 against r²SCAN+rVV10": {"on_each_member's_sign": {"agree": 5, "disagree": 0}, "on_each_pair's_order": {"agree": 8, "disagree": 0, "too_close_to_tell": 2}, "mean_difference": -0.12, "mean_absolute_difference_as_percent_of_the_mean_size": 42.9, "mean_absolute_difference_in_changes_between_members_as_percent_of_their_mean_size": 36.2}, "ωB97M-V against r²SCAN+rVV10": {"on_each_member's_sign": {"agree": 5, "disagree": 0}, "on_each_pair's_order": {"agree": 8, "disagree": 0, "too_close_to_tell": 2}, "mean_difference": -0.072, "mean_absolute_difference_as_percent_of_the_mean_size": 25.7, "mean_absolute_difference_in_changes_between_members_as_percent_of_their_mean_size": 29.8}}}]}